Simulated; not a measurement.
{"material": "amorphous Si₅₈Al₂₃Sc₁₉ oxide", "family": "silicate, aluminate and oxynitride glasses", "design": {"Al": 23, "Mg": 0, "Sr": 0, "La": 0, "Y": 0, "Sc": 19, "Ta": 0, "Ti": 0, "nitrogen": 0}, "nominal_atomic_percent": {"Si": 20.79, "Al": 8.24, "Sc": 6.81, "O": 64.16}, "method": "One small cell of this glass, which a learned potential quenched from the melt. r²SCAN in the DFT code relaxed the atoms without spin, in a cell whose volume the potential had set, and HSE06 was run on the result. A gap lies between a cell's highest filled and lowest empty levels at Γ, so tail and defect states count. The formation energy is from the elements' crystals and O₂ and N₂ molecules, with no correction. The quench is many orders of magnitude faster than any real melt's, and the glass has no hydrogen or pores, so a deposited film may be denser or lighter. This composition may crystallise or unmix when it is really melted.", "check_against_measurements": "None of these values has been checked against measurements.", "atoms_in_the_cell": {"Al": 7, "O": 52, "Sc": 5, "Si": 17}, "shows_crystalline_order": false, "formation_energy_ev_per_atom": -3.066, "r2scan_gap_ev": 3.516, "hse06_gap_ev": 4.873, "relaxation": {"converged": true, "steps": 7, "energy_change_ev": -0.115, "largest_force_left_ev_per_angstrom": 0.051}, "structure_from_the_learned_potential": {"cubic_cell_side_angstrom": 10.41, "positions_angstrom": {"Al": [[9.016, 5.519, 7.218], [8.242, 7.914, 1.709], [1.09, 10.323, 9.187], [5.332, 8.431, 5.306], [4.137, 0.724, 3.829], [5.574, 1.954, 1.642], [8.363, 8.994, 4.821]], "O": [[1.319, 10.196, 7.509], [0.166, 4.787, 7.709], [5.257, 6.733, 10.405], [5.394, 10.174, 7.821], [7.917, 0.535, 7.913], [9.9, 2.231, 7.56], [7.772, 4.401, 7.569], [2.145, 8.957, 1.462], [3.797, 0.547, 2.092], [4.616, 9.865, 4.786], [1.671, 3.046, 8.93], [4.351, 2.856, 0.766], [3.065, 5.026, 0.298], [6.446, 1.403, 5.914], [3.044, 1.913, 4.377], [6.582, 3.436, 1.793], [9.368, 7.031, 8.132], [6.507, 4.674, 9.768], [4.545, 4.913, 2.99], [2.304, 6.72, 7.719], [1.566, 2.931, 6.272], [1.35, 4.169, 1.782], [6.83, 8.905, 1.772], [7.696, 5.266, 3.332], [0.593, 2.813, 3.889], [4.537, 9.368, 0.161], [7.947, 0.104, 4.122], [6.9, 9.046, 9.57], [5.018, 7.268, 4.041], [7.037, 8.515, 5.914], [1.778, 8.366, 5.699], [10.287, 5.459, 3.5], [0.993, 6.594, 0.662], [3.046, 6.086, 5.171], [9.979, 0.602, 9.624], [9.824, 8.592, 1.431], [5.716, 1.486, 3.392], [2.659, 6.487, 2.639], [8.255, 2.663, 9.529], [7.929, 6.641, 0.496], [4.318, 7.871, 6.707], [0.949, 8.597, 9.629], [7.789, 2.763, 4.109], [2.384, 0.592, 10.258], [6.035, 2.434, 8.241], [8.877, 6.091, 5.623], [9.232, 3.531, 2.087], [6.704, 6.977, 8.315], [8.607, 7.664, 3.557], [9.66, 9.141, 6.045], [0.945, 0.504, 5.062], [6.354, 0.832, 0.621]], "Sc": [[5.018, 4.8, 1.059], [8.027, 8.531, 7.784], [2.494, 2.876, 0.244], [0.766, 6.576, 8.826], [5.089, 8.329, 8.66]], "Si": [[6.34, 1.003, 7.48], [0.146, 3.966, 2.894], [6.734, 6.351, 9.842], [0.823, 8.267, 0.818], [7.775, 3.728, 2.809], [3.221, 10.053, 0.91], [6.227, 9.666, 0.507], [3.894, 6.174, 3.746], [1.561, 2.016, 4.932], [7.126, 3.544, 8.741], [0.766, 3.249, 7.626], [7.021, 1.366, 4.415], [0.827, 9.648, 6.09], [2.828, 7.252, 6.3], [2.1, 5.624, 1.421], [8.875, 6.099, 4.055], [9.031, 1.491, 8.71]]}}, "structure_relaxed_by_dft": {"cubic_cell_side_angstrom": 10.41, "positions_angstrom": {"Al": [[8.999, 5.511, 7.199], [8.247, 7.915, 1.704], [1.075, 10.303, 9.194], [5.324, 8.451, 5.311], [4.135, 0.732, 3.837], [5.56, 1.929, 1.64], [8.365, 8.992, 4.832]], "O": [[1.315, 10.155, 7.524], [0.155, 4.779, 7.706], [5.283, 6.703, 0.032], [5.363, 10.198, 7.794], [7.9, 0.528, 7.918], [9.916, 2.2, 7.56], [7.779, 4.37, 7.539], [2.168, 8.953, 1.471], [3.823, 0.563, 2.072], [4.561, 9.869, 4.814], [1.616, 3.058, 8.982], [4.364, 2.849, 0.732], [3.073, 5.009, 0.337], [6.452, 1.397, 5.913], [3.033, 1.945, 4.331], [6.585, 3.411, 1.78], [9.364, 7.027, 8.114], [6.553, 4.686, 9.759], [4.526, 4.938, 2.959], [2.249, 6.762, 7.692], [1.605, 2.924, 6.308], [1.363, 4.169, 1.828], [6.836, 8.902, 1.755], [7.68, 5.244, 3.309], [0.579, 2.839, 3.938], [4.546, 9.368, 0.154], [7.93, 0.079, 4.11], [6.888, 9.055, 9.553], [5.033, 7.29, 4.034], [7.039, 8.54, 5.936], [1.809, 8.396, 5.648], [10.264, 5.457, 3.512], [1.025, 6.577, 0.66], [3.058, 6.089, 5.172], [9.946, 0.555, 9.618], [9.859, 8.557, 1.478], [5.717, 1.476, 3.391], [2.644, 6.524, 2.664], [8.267, 2.655, 9.513], [7.955, 6.676, 0.458], [4.31, 7.867, 6.71], [0.931, 8.578, 9.656], [7.81, 2.735, 4.091], [2.366, 0.586, 10.271], [6.04, 2.437, 8.248], [8.844, 6.104, 5.614], [9.239, 3.525, 2.086], [6.708, 7.001, 8.307], [8.568, 7.651, 3.554], [9.674, 9.135, 6.034], [0.967, 0.522, 5.086], [6.369, 0.832, 0.616]], "Sc": [[5.036, 4.796, 1.059], [8.031, 8.545, 7.793], [2.5, 2.901, 0.261], [0.756, 6.556, 8.815], [5.075, 8.389, 8.627]], "Si": [[6.334, 1.018, 7.476], [0.138, 3.965, 2.917], [6.739, 6.365, 9.836], [0.849, 8.243, 0.843], [7.777, 3.702, 2.799], [3.233, 10.054, 0.906], [6.242, 9.673, 0.495], [3.903, 6.197, 3.75], [1.578, 2.03, 4.951], [7.139, 3.545, 8.735], [0.754, 3.24, 7.635], [7.021, 1.354, 4.41], [0.843, 9.651, 6.081], [2.824, 7.27, 6.276], [2.111, 5.623, 1.463], [8.844, 6.092, 4.05], [9.025, 1.474, 8.705]]}}, "run_times": ["a learned potential's quench at 7 K/ps in LAMMPS, 4 melts to a run, 4 runs (399 atoms): 3,148 to 3,287 s each on 4 vCPUs (Intel Xeon).", "a learned potential's quench of 6 small cells in LAMMPS (81 atoms): 222 s on 4 vCPUs (AMD EPYC).", "r²SCAN relaxation, 6 runs (78 to 81 atoms): 17 to 53 s each on 16 vCPUs (AMD EPYC).", "r²SCAN single point, 6 runs (78 to 81 atoms): 5 to 11 s each on 16 vCPUs (AMD EPYC, Intel Xeon).", "HSE06 single point, 6 runs (78 to 81 atoms): 13 to 21 s each on 16 vCPUs (AMD EPYC, Intel Xeon)."]}